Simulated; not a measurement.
{"series": "Wet etching by water, helped by H₂PO₄⁻, with 3 further water molecules: Si(OH)–NHSiH₃, with OH or NHSiH₃ on the centre", "what_changes": "the number of NHSiH₃ groups on the centre", "about": "These values are gathered from the members' own records, and the series may have further members that aren't given here. A pair of members is compared in the methods that have both. The methods disagree on it if two put it in opposite orders, each by more than any stated margin, and it's otherwise too close to tell if one is within that margin. Signs are counted likewise. A percentage is null where the mean size is within the margin. Agreement between methods doesn't show that they're right.", "quantities": [{"quantity": "the free-energy barrier at 25 °C, in kJ/mol, as the largest rise from the separate reactants, their complex or an intermediate", "methods_and_checks": ["Each cluster is a free molecule, whose name gives the bond that breaks after a dash, or as atoms 1 and 2 of its SMILES, and one step's rate isn't a film's etch rate. The functionals' values are def2-TZVPD single points by PySCF 2.15.1, in SMD water unless another continuum is named, on B3LYP-D4's structures, which a learned potential proposed, and with B3LYP-D4's vibrations. Any CCSD(T) is Psi4 1.11's DLPNO, with MP2's correction to the basis limit and ωB97M-V's solvation. The separate reactants are the cluster alone, and the etchant with its waters, each at 1 mol/L but for water, which is pure. Every method's barrier is along the path whose top is the lowest found by ωB97M-V, though it may start from a minimum beside that path, and every method's highest free energy is on that same path, which needn't be the lowest by the other methods. These calculations missed their check against measurements. ωB97M-V's barriers are 13 kJ/mol (17%) off on average for molecules in water, and order 49 of 53 clearly different pairs rightly, but its differences are about as far off as the measured ones are large. Against films' etch rates it's 27 kJ/mol (30%) off for Si, Ge and their compounds, and 44 (54%) too low for metals' oxides. It orders only 24 of 35 clear pairs of films rightly, and wrongly makes nitride faster than silica in dilute HF, and Ge slower than Si in H₂O₂.", "Water's own path also runs in such a bath, so a barrier above water's doesn't mean that this etchant slows the step."], "members": [{"member": "Si(OH)₃–NHSiH₃", "note": "Associative.", "ωB97M-V": 55.3, "PBE0-D3(BJ)": 53.1, "r²SCAN-D4": 47.5, "LC-ωPBE-D3(BJ)": 53.7, "ωB97M-V in C-PCM": 55.5}, {"member": "Si(NHSiH₃)₂(OH)–NHSiH₃", "note": "Associative.", "ωB97M-V": 75.9, "PBE0-D3(BJ)": 75.9, "LC-ωPBE-D3(BJ)": 74.9, "ωB97M-V in C-PCM": 82.1}]}, {"quantity": "the path's highest free energy above the separate reactants at 25 °C, in kJ/mol", "methods_and_checks": ["Each cluster is a free molecule, whose name gives the bond that breaks after a dash, or as atoms 1 and 2 of its SMILES, and one step's rate isn't a film's etch rate. The functionals' values are def2-TZVPD single points by PySCF 2.15.1, in SMD water unless another continuum is named, on B3LYP-D4's structures, which a learned potential proposed, and with B3LYP-D4's vibrations. Any CCSD(T) is Psi4 1.11's DLPNO, with MP2's correction to the basis limit and ωB97M-V's solvation. The separate reactants are the cluster alone, and the etchant with its waters, each at 1 mol/L but for water, which is pure. Every method's barrier is along the path whose top is the lowest found by ωB97M-V, though it may start from a minimum beside that path, and every method's highest free energy is on that same path, which needn't be the lowest by the other methods. These calculations missed their check against measurements. ωB97M-V's barriers are 13 kJ/mol (17%) off on average for molecules in water, and order 49 of 53 clearly different pairs rightly, but its differences are about as far off as the measured ones are large. Against films' etch rates it's 27 kJ/mol (30%) off for Si, Ge and their compounds, and 44 (54%) too low for metals' oxides. It orders only 24 of 35 clear pairs of films rightly, and wrongly makes nitride faster than silica in dilute HF, and Ge slower than Si in H₂O₂.", "Water's own path also runs in such a bath, so a barrier above water's doesn't mean that this etchant slows the step."], "members": [{"member": "Si(OH)₃–NHSiH₃", "ωB97M-V": 55.3, "PBE0-D3(BJ)": 53.1, "r²SCAN-D4": 47.5, "LC-ωPBE-D3(BJ)": 53.7, "ωB97M-V in C-PCM": 55.5}, {"member": "Si(NHSiH₃)₂(OH)–NHSiH₃", "ωB97M-V": 75.9, "PBE0-D3(BJ)": 75.9, "LC-ωPBE-D3(BJ)": 74.9, "ωB97M-V in C-PCM": 82.1}]}]}